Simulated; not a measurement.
{"property": "how strain changes a point defect's energies", "host": "crystalline InGaZnO4 with Ga and Zn ordered", "formula": "InGaZnO4", "defect": "Li on a site of Zn paired with Sn on a site of Ga", "symbol": "Li_Zn–Sn_Ga", "method": "Plane-wave PAW DFT, in a supercell of 168 sites with one k-point away from Γ, Gaussian smearing of 0.01 eV and no symmetry, at 0 K and without vibrations, dispersion or spin–orbit coupling. Each charge starts from its own lowest site, structure and spin, which a search of many sites, rebonded shapes and random moves had found in r²SCAN and HSE06, without strain and with an older build. HSE06 relaxed the atoms to 0.005 eV/Å without strain, and to 0.01 at each strain of the series. DD-r²SCAN, r²SCAN and HSEsol each moved the atoms again, without strain. Each method has its own lattice and elastic constants, and its cutoff's middle is 510 eV in HSE06, 570 eV in DD-r²SCAN, 570 eV in r²SCAN and 570 eV in HSEsol. DD-r²SCAN is a dielectric-dependent global hybrid on r²SCAN, whose 24.7% of exact exchange is the inverse of r²SCAN's optical permittivity. Each relaxed cell was searched for lower electronic states, with an open shell's net spin held. A strained one starts from the unstrained structure and magnetic order, so another form may come lower under strain. Dipoles come from the stress less the perfect supercell's, averaged over the defect's own symmetry. Charged formation energies have Kumagai and Oba's correction, with r²SCAN's static permittivity and its slope in the strain. Their dipoles take the band edge's own slope, in place of the program's estimated offset.", "known_error": "Against measurements, and as a share of their mean size, HSE06 missed the volumes of 12 dopants in Si, Ge, GaAs and diamond by 20% on average, the pressure shifts of 16 levels in Si, Ge, GaAs and InP by 19%, and the traceless dipoles of 6 defects in Si and diamond by 26%, with every clear sign right. Most of those levels' shifts are largely the band's own. No other host was checked, and so no oxide or nitride.", "definitions": "Strain and stress are positive in tension. The conventional cell's a lies along x and its b in the plane of x and y, and tensors are listed as xx, yy, zz, yz, xz and xy. The elastic dipole is minus the formation energy's slope in the strain, with the atoms' chemical potentials fixed. The relaxation volume is that energy's slope in the pressure, where 1 Å³ is 6.24 meV/GPa. It's the crystal's change of volume at a fixed number of sites. An atom's listed neighbours are only its nearest, and may leave out bonds that are over about a tenth longer. A charged defect's values depend on where its electrons go, and have the Fermi level tied to the valence band's top unless they name the conduction band. Where a strain splits either edge, dipoles and slopes take its mean, while the series takes the highest valence state and the lowest conduction one. Under biaxial strain the crystal is a film on the named plane with a free face, and under uniaxial stress a bar along the named direction with free sides, both by linear elasticity. The values hold only for the printed form and its copies under the host's symmetry. Any form on an unlike site or along an unlike bond wasn't strained, though it can lie close in energy and have slopes of the other sign.", "notes": ["At the charge +2: In the search this pair lay above its separated parts at every Fermi level, so it isn't bound, and would last only while they can't move.", "All the methods share a supercell and k-point that needn't have the host's symmetry. Where an unpaired electron has nearly equal orbitals to choose from, that can pick one or turn the dipole.", "r²SCAN has no value for the charge +2, since a carrier spread over the supercell.", "r²SCAN has no value for the charge +1, since a carrier spread over the supercell."], "host_crystal": {"space_group": "P2/m", "a_b_c_Å": {"HSE06": [5.751, 3.292, 8.862], "DD-r²SCAN": [5.718, 3.272, 8.774], "r²SCAN": [5.758, 3.296, 8.828], "HSEsol": [5.709, 3.269, 8.758]}, "β_in_HSE06_degrees": 103.1, "volume_per_atom_Å3": {"HSE06": 11.67, "DD-r²SCAN": 11.42, "r²SCAN": 11.65, "HSEsol": 11.37}, "bulk_modulus_GPa": {"HSE06": 171, "DD-r²SCAN": 189, "r²SCAN": 176, "HSEsol": 187}, "elastic_constants_in_HSE06_GPa": {"C11": 278, "C12": 146, "C13": 133, "C15": 8, "C22": 283, "C23": 132, "C25": -10, "C33": 206, "C35": 2, "C44": 73, "C46": -11, "C55": 71, "C66": 66}, "band_gap_eV": {"HSE06": 3.03, "DD-r²SCAN": 4.2, "r²SCAN": 1.79, "HSEsol": 3.04}, "gap_under_pressure_meV_per_GPa": {"HSE06": 23.1, "DD-r²SCAN": 23.0, "r²SCAN": 19.7, "HSEsol": 22.7}, "dipole_to_add_per_unit_charge_for_the_conduction_band_in_HSE06_eV": [6.1, 8.3, 1.0, 0.0, 0.0, 0.0]}, "states": [{"charge": 2, "net_spin_μB": 2, "structure_in_HSE06": {"point_group_within_0.04_Å": "1", "in_words": "One Li has 4 O at 1.89 to 2.08 Å, and lies on a site of Zn, which in the perfect crystal has 5 neighbours at a mean 2.06 Å. One Sn has 5 O at 1.96 to 2.08 Å, and lies on a site of Ga, which in the perfect crystal has 5 neighbours at a mean 1.95 Å. The largest moments, in μB, are 0.79 on O and 0.77 on O.", "nearest_atoms_Å": ["Sn -0.48 0.77 1.29", "Li 0.48 -0.77 -1.31", "O 0.58 -0.83 -3.20", "O -0.54 0.83 -0.79", "O -2.43 0.79 1.10", "O -0.52 -2.46 -1.11", "O 0.48 2.51 1.17", "O 0.48 -0.98 1.09", "O -0.45 0.76 3.32", "O 2.54 -0.84 -1.05"]}, "Bader_charges_and_volumes_in_HSE06": "Li +0.90 e and 3.0 Å³; Sn +2.52 e and 11.3 Å³; the perfect host's Ga +1.99 e and 8.0 Å³; the perfect host's In +1.98 e and 11.6 Å³; the perfect host's O -1.33 e and 13.1 Å³; the perfect host's Zn +1.35 e and 9.8 Å³", "elastic_dipole_eV": {"HSE06": [10.6, 7.1, 19.2, 0.0, 0.3, -0.1], "DD-r²SCAN": [11.3, 7.9, 21.2, -0.1, 0.1, -0.1], "HSEsol": [10.7, 7.1, 19.8, 0.1, 0.3, -0.1]}, "relaxation_volume_Å3": {"HSE06": 13.4, "DD-r²SCAN": 13.0, "HSEsol": 12.1}, "relaxation_volume_with_the_Fermi_level_at_the_conduction_band_Å3": {"HSE06": 20.8, "DD-r²SCAN": 20.4, "HSEsol": 19.4}, "slopes_of_the_formation_energy": {"meV_per_%_of_biaxial_strain": {"(0 0 1)": {"HSE06": 70, "DD-r²SCAN": 69, "HSEsol": 64}}, "meV_per_%_of_strain_under_uniaxial_stress": {"[1 0 0]": {"HSE06": 2, "DD-r²SCAN": 1, "HSEsol": -2}}}}, {"charge": 1, "net_spin_μB": 1, "structure_in_HSE06": {"point_group_within_0.04_Å": "1", "in_words": "One Li has 4 O at 1.92 to 2.14 Å, and lies on a site of Zn, which in the perfect crystal has 5 neighbours at a mean 2.06 Å. One Sn has 5 O at 1.96 to 2.08 Å, and lies on a site of Ga, which in the perfect crystal has 5 neighbours at a mean 1.95 Å. The largest moments, in μB, are 0.77 on O.", "nearest_atoms_Å": ["Sn -0.45 0.84 1.27", "Li 0.45 -0.84 -1.29", "O 0.62 -0.79 -3.20", "O -0.48 -2.45 -0.80", "O -2.40 0.85 1.09", "O 0.55 -0.86 1.13", "O 0.52 2.57 1.14", "O -0.43 0.84 3.30", "O -0.51 0.87 -0.81", "O 2.58 -0.80 -1.06"]}, "Bader_charges_and_volumes_in_HSE06": "Li +0.90 e and 3.1 Å³; Sn +2.52 e and 11.2 Å³", "elastic_dipole_eV": {"HSE06": [8.0, 7.4, 10.5, 0.0, -0.6, -0.1], "DD-r²SCAN": [8.5, 8.0, 11.7, 0.0, -0.7, -0.1], "HSEsol": [8.2, 7.5, 10.7, 0.0, -0.8, -0.1]}, "relaxation_volume_Å3": {"HSE06": 8.6, "DD-r²SCAN": 8.5, "HSEsol": 7.9}, "relaxation_volume_with_the_Fermi_level_at_the_conduction_band_Å3": {"HSE06": 12.3, "DD-r²SCAN": 12.2, "HSEsol": 11.6}, "slopes_of_the_formation_energy": {"meV_per_%_of_biaxial_strain": {"(0 0 1)": {"HSE06": -17, "DD-r²SCAN": -20, "HSEsol": -25}}, "meV_per_%_of_strain_under_uniaxial_stress": {"[1 0 0]": {"HSE06": -11, "DD-r²SCAN": -10, "HSEsol": -13}}}}, {"charge": 0, "net_spin_μB": 0, "structure_in_HSE06": {"point_group_within_0.1_Å": "1", "in_words": "One Li has 4 O at 1.93 to 2.10 Å, and lies on a site of Zn, which in the perfect crystal has 5 neighbours at a mean 2.06 Å. One Sn has 5 O at 1.96 to 2.08 Å, and lies on a site of Ga, which in the perfect crystal has 5 neighbours at a mean 1.95 Å.", "nearest_atoms_Å": ["Sn -0.52 0.84 1.28", "Li 0.52 -0.84 -1.30", "O 0.53 -0.79 -3.22", "O -2.47 0.85 1.07", "O 0.44 -0.87 1.20", "O -0.54 -2.45 -0.79", "O 0.45 2.58 1.15", "O 2.50 -0.79 -0.92", "O -0.52 0.87 3.31", "O -0.57 0.88 -0.80"]}, "Bader_charges_and_volumes_in_HSE06": "Li +0.90 e and 3.1 Å³; Sn +2.52 e and 11.2 Å³", "elastic_dipole_eV": {"HSE06": [5.9, 5.6, 5.3, -0.1, 0.1, 0.0], "DD-r²SCAN": [6.2, 6.1, 5.8, -0.1, 0.1, 0.0], "r²SCAN": [6.0, 5.8, 5.6, -0.1, 0.1, 0.0], "HSEsol": [6.2, 6.0, 5.6, -0.1, 0.1, 0.0]}, "relaxation_volume_Å3": {"HSE06": 5.2, "DD-r²SCAN": 5.1, "r²SCAN": 5.3, "HSEsol": 5.0}, "slopes_of_the_formation_energy": {"meV_per_%_of_biaxial_strain": {"(0 0 1)": {"HSE06": -47, "DD-r²SCAN": -52, "r²SCAN": -49, "HSEsol": -52}}, "meV_per_%_of_strain_under_uniaxial_stress": {"[1 0 0]": {"HSE06": -17, "DD-r²SCAN": -17, "r²SCAN": -17, "HSEsol": -18}}}}], "levels": [{"transition": "(+2/+1)", "notes": ["In HSEsol it lies outside the gap."], "above_the_valence_band_eV": {"HSE06": 0.08, "DD-r²SCAN": 0.65, "HSEsol": -0.08}, "growth_of_its_distance_from_the_valence_band_meV_per_GPa": {"HSE06": -30, "DD-r²SCAN": -28, "HSEsol": -26}, "growth_of_its_distance_from_the_conduction_band_meV_per_GPa": {"HSE06": 53, "DD-r²SCAN": 51, "HSEsol": 49}}, {"transition": "(+1/0)", "above_the_valence_band_eV": {"HSE06": 0.24, "DD-r²SCAN": 0.8, "HSEsol": 0.12}, "growth_of_its_distance_from_the_valence_band_meV_per_GPa": {"HSE06": -21, "DD-r²SCAN": -21, "HSEsol": -18}, "growth_of_its_distance_from_the_conduction_band_meV_per_GPa": {"HSE06": 44, "DD-r²SCAN": 44, "HSEsol": 41}}], "agreement_of_the_methods": "Each of the defect's volumes and slopes has 3 to 4 methods. Of the 14 that aren't close to zero, they agree on every sign, and their range is a median 9% of the largest size. They agree on the order of the charges' volumes. With r²SCAN in a supercell of 336 sites with its own shape and k-point, the relaxation volume of the charge 0 is 5.3 Å³ against 5.3, which differs by 0% of the host's volume per atom. Its dipole's components change by up to 0.1 eV and its principal values by 0.1, of at most 6.0.", "series_in_HSE06": {"hydrostatic_pressure": {"volume_change_%": [-1.5, 0.0, 1.5], "pressure_GPa": [2.68, 0.0, -2.45], "band_gap_eV": [3.092, 3.032, 2.974], "charge_+2": {"change_in_formation_energy_meV": [207, 0, -210], "the_same_at_the_conduction_band_meV": [326, 0, -327], "mean_distance_from_Li_to_its_4_nearest_O_Å": [1.954, 1.975, 1.997], "mean_distance_from_Sn_to_its_5_nearest_O_Å": [2.006, 2.014, 2.021]}, "charge_+1": {"change_in_formation_energy_meV": [134, 0, -138], "the_same_at_the_conduction_band_meV": [193, 0, -197], "mean_distance_from_Li_to_its_4_nearest_O_Å": [1.979, 2.003, 2.026], "mean_distance_from_Sn_to_its_5_nearest_O_Å": [2.001, 2.008, 2.016]}, "charge_0": {"change_in_formation_energy_meV": [81, 0, -86], "mean_distance_from_Li_to_its_4_nearest_O_Å": [1.983, 2.006, 2.029], "mean_distance_from_Sn_to_its_5_nearest_O_Å": [1.998, 2.005, 2.013]}, "(+2/+1)_above_the_valence_band_eV": [0.009, 0.082, 0.154], "(+1/0)_above_the_valence_band_eV": [0.185, 0.238, 0.29]}, "biaxial_strain_on_(0 0 1)": {"strain_%": [-2.0, -1.0, 0.0, 1.0, 2.0], "stress_GPa": [-5.47, -2.64, 0.0, 2.47, 4.77], "volume_change_per_unit_strain": 0.71, "band_gap_eV": [3.303, 3.166, 3.032, 2.904, 2.783], "rise_of_the_valence_top_beyond_its_mean_slope_meV": [0, 0, 0, -1, -5], "charge_+2": {"change_in_formation_energy_meV": [-105, -59, 0, 68, 139], "the_same_at_the_conduction_band_meV": [436, 208, 0, -189, -360], "mean_distance_from_Li_to_its_4_nearest_O_Å": [1.937, 1.956, 1.975, 1.994, 2.013], "mean_distance_from_Sn_to_its_5_nearest_O_Å": [2.011, 2.012, 2.014, 2.015, 2.017]}, "charge_+1": {"change_in_formation_energy_meV": [56, 24, 0, -16, -27], "the_same_at_the_conduction_band_meV": [327, 157, 0, -144, -277], "mean_distance_from_Li_to_its_4_nearest_O_Å": [1.965, 1.984, 2.003, 2.021, 2.04], "mean_distance_from_Sn_to_its_5_nearest_O_Å": [2.006, 2.007, 2.008, 2.01, 2.012]}, "charge_0": {"change_in_formation_energy_meV": [102, 49, 0, -44, -84], "mean_distance_from_Li_to_its_4_nearest_O_Å": [1.971, 1.988, 2.006, 2.023, 2.04], "mean_distance_from_Sn_to_its_5_nearest_O_Å": [2.002, 2.004, 2.005, 2.007, 2.009]}, "(+2/+1)_above_the_valence_band_eV": [0.243, 0.165, 0.082, -0.002, -0.084], "notes": ["At +1% and +2%, (+2/+1) lies in the valence band, so the charge +2 isn't stable in the gap there, though the supercell holds it."], "(+1/0)_above_the_valence_band_eV": [0.283, 0.263, 0.238, 0.209, 0.181]}, "uniaxial_stress_along_[1 0 0]": {"strain_%": [-1.0, 0.0, 1.0], "stress_GPa": [-1.73, 0.0, 1.7], "volume_change_per_unit_strain": 0.24, "band_gap_eV": [3.063, 3.032, 3.002], "charge_+2": {"change_in_formation_energy_meV": [-1, 0, -2], "the_same_at_the_conduction_band_meV": [60, 0, -63], "mean_distance_from_Li_to_its_4_nearest_O_Å": [1.967, 1.975, 1.983], "mean_distance_from_Sn_to_its_5_nearest_O_Å": [2.013, 2.014, 2.014]}, "charge_+1": {"change_in_formation_energy_meV": [11, 0, -12], "the_same_at_the_conduction_band_meV": [42, 0, -43], "mean_distance_from_Li_to_its_4_nearest_O_Å": [1.995, 2.003, 2.01], "mean_distance_from_Sn_to_its_5_nearest_O_Å": [2.008, 2.008, 2.009]}, "charge_0": {"change_in_formation_energy_meV": [17, 0, -18], "mean_distance_from_Li_to_its_4_nearest_O_Å": [1.998, 2.006, 2.014], "mean_distance_from_Sn_to_its_5_nearest_O_Å": [2.005, 2.005, 2.006]}, "(+2/+1)_above_the_valence_band_eV": [0.094, 0.082, 0.072], "(+1/0)_above_the_valence_band_eV": [0.244, 0.238, 0.232]}}, "run_times": ["HSE06 relaxation and search for lower states of the perfect supercell, in the DFT code (168 atoms): 39 s on one H100.", "HSE06 relaxation and search for lower states, in the DFT code, 3 runs (168 atoms): 31 to 42 s each on one H200.", "HSE06 relaxations and searches for lower states under strain of the perfect supercell, in the DFT code, 3 runs (168 atoms): 62 to 110 s each on one H200.", "HSE06 relaxations and searches for lower states under strain, in the DFT code, 3 runs (168 atoms): 222 to 241 s each on one H200.", "DD-r²SCAN relaxation and search for lower states of the perfect supercell, in the DFT code (168 atoms): 48 s on one H200.", "DD-r²SCAN relaxation and search for lower states, in the DFT code, 3 runs (168 atoms): 42 to 57 s each on one H200.", "r²SCAN relaxation and search for lower states of the perfect supercell, in the DFT code (168 atoms): 88 s on 16 vCPUs (AMD EPYC).", "r²SCAN relaxation and search for lower states, in the DFT code, 3 runs (168 atoms): 120 to 567 s each on 16 vCPUs (AMD EPYC, Intel Xeon).", "HSEsol relaxation and search for lower states of the perfect supercell, in the DFT code (168 atoms): 53 s on one H200.", "HSEsol relaxation and search for lower states, in the DFT code, 3 runs (168 atoms): 49 to 60 s each on one H200.", "r²SCAN relaxation and search for lower states of the perfect supercell, in the DFT code (336 atoms): 210 s on 32 vCPUs (AMD EPYC).", "r²SCAN relaxation and search for lower states, in the DFT code, 3 runs (336 atoms): 262 to 774 s each on 32 vCPUs (AMD EPYC, Intel Xeon)."]}